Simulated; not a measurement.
{"formula": "SrAl7", "space_group": "Fm-3m", "property": "Bader charges", "method": {"name": "r²SCAN, with Bader's analysis of the density", "program": "our DFT code", "known_error": "In our tests on over 100 crystals, our DFT code's and VASP's mean charges of an element differed by 0.01 e in the median, and by about 0.3 e at most, in perchlorates, where our DFT code's match a calculation with all the electrons."}, "notes": ["Sites are numbered by element in the order of the structure's list, and are given only where an element's atoms differ by 0.05 e or more.", "A Bader charge is not an oxidation state: in a salt it's usually smaller, and in an alloy it also counts how the atoms share the space.", "Our own script averages the atoms' charges, and gives any maximum of the density on a bond between two like atoms of a non-metal or metalloid to those atoms.", "Electrons between the atoms, as in an electride, count as an atom's unless the density has a maximum there."], "values": {"mean_charges_e": {"Sr": 0.92, "Al": -0.13}, "charges_of_unlike_sites_e": {"Al1": 0.06, "Al2": -0.16}, "mean_basin_volumes_Å3": {"Sr": 16.3, "Al": 19.5}}, "structure": {"cell": {"a": 8.481}, "sites": [["Sr", "4a", 0, 0, 0], ["Al", "4b", 0.5, 0.5, 0.5], ["Al", "24d", 0, 0.25, 0.25]], "relaxed_in": "r²SCAN", "starting_structure": "a guess, made by putting other elements into a known structure and scaling its cell"}, "ground_state": {"method": "r²SCAN", "program": "our DFT code", "energy_above_hull_meV_per_atom": 321, "magnetic_order": "none"}, "run_times": {"this_property": ["Our DFT code, r²SCAN single point with Bader charges (8 atoms, 9×9×9 k-mesh): 9 s on 4 vCPUs (AMD EPYC)."]}}